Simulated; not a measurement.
{"formula": "La5Pt2In4", "space_group": "Pbam", "property": "magnetic ground state among collinear orders", "method": {"name": "r²SCAN", "program": "dft", "known_error": "On metals with no moment on V to Ni or in an f shell in our tests, it told rightly whether a magnet has a net moment or is an antiferromagnet in 4 of 7, gave moments to 7 of 18 that have no magnetic order, and made weak magnets' moments several times too large. Its competing phases and elements may have used any of our builds. Put on one zero, their energies agreed within 0.13 meV per atom in nine of ten, but about one magnetic run in fifty ended in another state."}, "notes": ["The moments are spins alone, and a site's is that within a sphere whose radius is about 0.4 of its atom's shortest bond.", "A label such as La1 counts that element's sites, in the structure's order.", "The values with spin–orbit coupling rest on a further run, with no atom moved and the spins started along c. All the others leave it out.", "The polarisation is averaged over about 0.1 eV."], "caution": "Some of these results are doubtful; see the notes after them.", "values": {"magnetic_order": "ferromagnetic", "kind_of_order_is_decided_in_this_method": false, "net_moment_μB_per_formula_unit": 0.36, "magnetisation_T": 0.014, "site_moments_μB": {"La1": 0.11}, "spin_polarisation_at_fermi_level_percent": 6, "with_spin_orbit": {"net_spin_moment_μB_per_formula_unit": 0.32}, "without_it_on_the_same_k_points": {"net_spin_moment_μB_per_formula_unit": 0.36}, "list_of_orders": [{"order": "parallel spins", "energy_meV_per_magnetic_atom": 0}, {"order": "no moments", "energy_meV_per_magnetic_atom": 3.4}]}, "structure": {"cell": {"a": 8.397, "b": 18.866, "c": 3.881}, "sites": [["La", "2a", 0, 0, 0], ["La", "4g", 0.1193, 0.4155, 0], ["La", "4g", 0.2443, 0.2245, 0], ["Pt", "4h", 0.013, 0.3042, 0.5], ["In", "4h", 0.0603, 0.8512, 0.5], ["In", "4h", 0.2117, 0.572, 0.5]], "relaxed_in": "r²SCAN", "starting_structure": "a guess, made by putting other elements into another crystal's structure, and relaxing or resizing it with learned potentials"}, "ground_state": {"method": "r²SCAN", "program": "dft", "energy_above_hull_meV_per_atom": 0}, "notes_on_the_results": {"notes": ["By their coarse meshes of k-points, the list's energies can be several meV off.", "The magnetic order is undecided, since a rougher run with opposed spins, which are slight within the atomic spheres, ended near or below parallel spins and wasn't followed up. The values are for the lowest of the other states. DFT often gives a metal weak moments that the real one lacks, so this one's may not be real.", "No state is clearly lower than this one, of those found from six collinear starts. The list's distances and energies, per magnetic atom, are from rougher runs with fewer k-points, on the structure relaxed from parallel spins. With the full k-points, and relaxed only where that promised a gain, the best other state lies 4.5 meV per magnetic atom higher. One rougher run, whose opposed spins are slight within the atomic spheres, ended 1.0 meV per magnetic atom above parallel spins, and isn't counted among the other states. So parallel spins may lead by less or not at all. The atoms that count as magnetic here are 1/5 of the La."]}}